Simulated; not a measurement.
{"formula": "Y3RhC4", "space_group": "Immm", "property": "plasma frequency and Fermi velocity", "method": {"name": "r²SCAN", "program": "The DFT code and BoltzTraP2 26.3.1", "known_error": "In our tests on 28 metals, its plasma frequencies missed the measured ones by 13% in the median and were mostly too high, most of all in the magnets Fe and FeSn, at 1.7 and 2.6 times the measured."}, "notes": ["BoltzTraP2 interpolated the bands from 792 irreducible k-points. The sums over the Fermi surface are at 300 K, without spin–orbit coupling. The plasma frequency is Drude's, unscreened. All electrons are taken to have one mean free path λ, which isn't calculated. Correlations that make electrons heavier are left out."], "structure": {"cell": {"a": 3.715, "b": 4.62, "c": 12.998}, "sites": [["Y", "2a", 0, 0, 0], ["Y", "4j", 0.5, 0, 0.3139], ["Rh", "2c", 0.5, 0.5, 0], ["C", "8l", 0, 0.3437, 0.3746]], "relaxed_in": "r²SCAN", "starting_structure": "a guess, made by putting other elements into a known structure and scaling its cell"}, "values": {"plasma_frequency_eV": 3.35, "rms_fermi_velocity_1e5_m_per_s": 3.76, "resistivity_times_mean_free_path_1e-16_ohm_m2": 17.8, "lowest_plasma_frequency_eV": 1.67, "highest_plasma_frequency_eV": 3.97, "resistivity_times_mean_free_path_along_best_axis_1e-16_ohm_m2": 11.7, "resistivity_times_mean_free_path_along_worst_axis_1e-16_ohm_m2": 63.4}, "ground_state": {"method": "r²SCAN", "program": "dft", "energy_above_hull_meV_per_atom": 83, "magnetic_order": "none"}, "notes_on_the_results": {"notes": ["The plasma frequency is 3.97 eV along b, 3.90 along a and 1.67 along c, with a root mean square of 3.35. On their own k-mesh, these sums have 0.42 states per eV and atom at the Fermi level.", "The resistivity times λ is 11.7 × 10⁻¹⁶ Ω m² along b, 14.8 along a and 63.4 along c, with a harmonic mean of 17.8."]}, "run_times": {"this_property": ["r²SCAN single point with band energies (8 atoms, 405 k-points, bands at 120 k-points): 12 s on 4 vCPUs (AMD EPYC).", "r²SCAN single point with band energies, 4 runs (8 atoms, 405 k-points): from 7 s (bands at 320 k-points) to 8 s (bands at 792 k-points) on 16 vCPUs (AMD EPYC), summing to 31 s.", "BoltzTraP2, band interpolation and Boltzmann transport, 3 runs (8 atoms, 3 bands): from 4 s (120 irreducible k-points) to 5 s (792 irreducible k-points) on 4 vCPUs (AMD EPYC), summing to 14 s.", "Together these used 10 vCPU-minutes."]}}